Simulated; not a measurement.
{"series": "Al clusters on bare TiN(100)", "what_changes": "the number of atoms", "about": "These values are gathered from the members' own records, and the series may have further members that aren't given here. A pair of members is compared in the methods that have both. The methods disagree on it if two put it in opposite orders, each by more than any stated margin, and it's otherwise too close to tell if one is within that margin. Signs are counted likewise. A percentage is null where the mean size is within the margin. Agreement between methods doesn't show that they're right.", "quantities": [{"quantity": "binding of the last atom, against a lone adatom, in eV", "methods_and_checks": ["Slab DFT in our DFT code, on the lowest flat and heaped clusters that a search with learned potentials and DFT found. Each semilocal method relaxed those, and any hybrid's or VASP's values are single points. A positive binding is a gain. One that breaks or much stretches a bond of the slab counts as reacted, and is used only where no other was found, or where most clusters react. A cluster is heaped if an atom sits on top of others, or stands over 1.2 Å above one and clearly further from the slab, so an upright one counts. Any other is called flat, and can be tilted, puckered or even three-dimensional. Either may be a saddle. This method missed our own marks against measurements. In r²SCAN+rVV10, dimers' binding on metals had a median error of 47% (0.09 eV; always guessing the measured median gives 34%), too strong in 6 of 14, with the right sign in 10 of 11 changes over 0.1 eV. Lone atoms' binding, nearly all on metals, had a median error of 26% (0.53 eV; always guessing the measured median gives 15%), too strong in 21 of 26, with the right sign in 48 of 62 changes over 0.1 eV. Whether the flat cluster of six is the lower gave the observed wetting in 50 of 59 pairs, and wrongly said 'wets' in 9 and 'does not wet' in 0, while guessing that metals alone are wetted gets 50. No nitride, silica or passivated face was among these. The search can miss a form's lowest cluster, and the slab, its mesh or a sheet's cell can be too small. A search of twice the effort from another seed, on 25 random pairs whose surface mostly stays intact, ended over 0.1 eV lower for 8 of 129 structures and as much higher for 1 (by at most 1.2 eV, or 11% of that one's binding against free atoms). It found 6 forms that the first hadn't, and missed 3. With a denser mesh (and a metal one layer thicker) or a wider sheet, the binding per atom of 12 clusters of four against free atoms moved by at most 0.09 eV (2%). Heaped less flat moved by at most 0.11 eV (10% of its mean size), but for one case whose new search missed the lowest heap, by 2.0 eV."], "members": [{"member": "2 atoms", "r²SCAN+rVV10": 0.8, "RPBE": 0.79, "PBEsol": 0.84}, {"member": "3 atoms", "r²SCAN+rVV10": 0.55, "RPBE": 0.57, "PBEsol": 0.64}, {"member": "4 atoms", "r²SCAN+rVV10": 1.04, "RPBE": 1.06, "PBEsol": 1.15}, {"member": "5 atoms", "note": "Its own record lists doubts.", "r²SCAN+rVV10": 0.43, "RPBE": 0.46, "PBEsol": 0.55}, {"member": "6 atoms", "note": "Its own record lists doubts.", "r²SCAN+rVV10": 0.87, "RPBE": 0.87, "PBEsol": 0.98}], "agreement": {"margin": 0.05, "all methods": {"on_each_member's_sign": {"agree": 5, "disagree": 0}, "on_each_pair's_order": {"agree": 10, "disagree": 0}}, "RPBE against r²SCAN+rVV10": {"on_each_member's_sign": {"agree": 5, "disagree": 0}, "on_each_pair's_order": {"agree": 10, "disagree": 0}, "mean_difference": 0.012, "mean_absolute_difference_as_percent_of_the_mean_size": 2.2, "mean_absolute_difference_in_changes_between_members_as_percent_of_their_mean_size": 6.5}, "PBEsol against r²SCAN+rVV10": {"on_each_member's_sign": {"agree": 5, "disagree": 0}, "on_each_pair's_order": {"agree": 10, "disagree": 0}, "mean_difference": 0.094, "mean_absolute_difference_as_percent_of_the_mean_size": 12.7, "mean_absolute_difference_in_changes_between_members_as_percent_of_their_mean_size": 11.7}}}, {"quantity": "energy per atom over the bulk metal, in eV", "methods_and_checks": ["Slab DFT in our DFT code, on the lowest flat and heaped clusters that a search with learned potentials and DFT found. Each semilocal method relaxed those, and any hybrid's or VASP's values are single points. A positive binding is a gain. One that breaks or much stretches a bond of the slab counts as reacted, and is used only where no other was found, or where most clusters react. A cluster is heaped if an atom sits on top of others, or stands over 1.2 Å above one and clearly further from the slab, so an upright one counts. Any other is called flat, and can be tilted, puckered or even three-dimensional. Either may be a saddle. This method missed our own marks against measurements. In r²SCAN+rVV10, dimers' binding on metals had a median error of 47% (0.09 eV; always guessing the measured median gives 34%), too strong in 6 of 14, with the right sign in 10 of 11 changes over 0.1 eV. Lone atoms' binding, nearly all on metals, had a median error of 26% (0.53 eV; always guessing the measured median gives 15%), too strong in 21 of 26, with the right sign in 48 of 62 changes over 0.1 eV. Whether the flat cluster of six is the lower gave the observed wetting in 50 of 59 pairs, and wrongly said 'wets' in 9 and 'does not wet' in 0, while guessing that metals alone are wetted gets 50. No nitride, silica or passivated face was among these. The search can miss a form's lowest cluster, and the slab, its mesh or a sheet's cell can be too small. A search of twice the effort from another seed, on 25 random pairs whose surface mostly stays intact, ended over 0.1 eV lower for 8 of 129 structures and as much higher for 1 (by at most 1.2 eV, or 11% of that one's binding against free atoms). It found 6 forms that the first hadn't, and missed 3. With a denser mesh (and a metal one layer thicker) or a wider sheet, the binding per atom of 12 clusters of four against free atoms moved by at most 0.09 eV (2%). Heaped less flat moved by at most 0.11 eV (10% of its mean size), but for one case whose new search missed the lowest heap, by 2.0 eV."], "members": [{"member": "2 atoms", "r²SCAN+rVV10": 0.49, "RPBE": 0.67, "PBEsol": 0.58}, {"member": "3 atoms", "r²SCAN+rVV10": 0.44, "RPBE": 0.61, "PBEsol": 0.51}, {"member": "4 atoms", "r²SCAN+rVV10": 0.29, "RPBE": 0.46, "PBEsol": 0.35}, {"member": "5 atoms", "note": "Its own record lists doubts.", "r²SCAN+rVV10": 0.33, "RPBE": 0.49, "PBEsol": 0.37}, {"member": "6 atoms", "note": "Its own record lists doubts.", "r²SCAN+rVV10": 0.28, "RPBE": 0.44, "PBEsol": 0.31}], "agreement": {"margin": 0.04, "all methods": {"on_each_member's_sign": {"agree": 5, "disagree": 0}, "on_each_pair's_order": {"agree": 8, "disagree": 0, "too_close_to_tell": 2}}, "RPBE against r²SCAN+rVV10": {"on_each_member's_sign": {"agree": 5, "disagree": 0}, "on_each_pair's_order": {"agree": 8, "disagree": 0, "too_close_to_tell": 2}, "mean_difference": 0.168, "mean_absolute_difference_as_percent_of_the_mean_size": 45.9, "mean_absolute_difference_in_changes_between_members_as_percent_of_their_mean_size": 8.8}, "PBEsol against r²SCAN+rVV10": {"on_each_member's_sign": {"agree": 5, "disagree": 0}, "on_each_pair's_order": {"agree": 8, "disagree": 0, "too_close_to_tell": 2}, "mean_difference": 0.058, "mean_absolute_difference_as_percent_of_the_mean_size": 15.8, "mean_absolute_difference_in_changes_between_members_as_percent_of_their_mean_size": 26.3}}}, {"quantity": "heaped less flat, for the whole cluster (positive if flat is lower), in eV", "methods_and_checks": ["Slab DFT in our DFT code, on the lowest flat and heaped clusters that a search with learned potentials and DFT found. Each semilocal method relaxed those, and any hybrid's or VASP's values are single points. A positive binding is a gain. One that breaks or much stretches a bond of the slab counts as reacted, and is used only where no other was found, or where most clusters react. A cluster is heaped if an atom sits on top of others, or stands over 1.2 Å above one and clearly further from the slab, so an upright one counts. Any other is called flat, and can be tilted, puckered or even three-dimensional. Either may be a saddle. This method missed our own marks against measurements. In r²SCAN+rVV10, dimers' binding on metals had a median error of 47% (0.09 eV; always guessing the measured median gives 34%), too strong in 6 of 14, with the right sign in 10 of 11 changes over 0.1 eV. Lone atoms' binding, nearly all on metals, had a median error of 26% (0.53 eV; always guessing the measured median gives 15%), too strong in 21 of 26, with the right sign in 48 of 62 changes over 0.1 eV. Whether the flat cluster of six is the lower gave the observed wetting in 50 of 59 pairs, and wrongly said 'wets' in 9 and 'does not wet' in 0, while guessing that metals alone are wetted gets 50. No nitride, silica or passivated face was among these. The search can miss a form's lowest cluster, and the slab, its mesh or a sheet's cell can be too small. A search of twice the effort from another seed, on 25 random pairs whose surface mostly stays intact, ended over 0.1 eV lower for 8 of 129 structures and as much higher for 1 (by at most 1.2 eV, or 11% of that one's binding against free atoms). It found 6 forms that the first hadn't, and missed 3. With a denser mesh (and a metal one layer thicker) or a wider sheet, the binding per atom of 12 clusters of four against free atoms moved by at most 0.09 eV (2%). Heaped less flat moved by at most 0.11 eV (10% of its mean size), but for one case whose new search missed the lowest heap, by 2.0 eV."], "members": [{"member": "3 atoms", "r²SCAN+rVV10": 1.17, "RPBE": 0.72, "PBEsol": 1.05}, {"member": "4 atoms", "r²SCAN+rVV10": 1.58, "RPBE": 1.16, "PBEsol": 1.54}, {"member": "5 atoms", "note": "Its own record lists doubts.", "r²SCAN+rVV10": 0.37, "RPBE": 0.08, "PBEsol": 0.31}, {"member": "6 atoms", "note": "Its own record lists doubts.", "r²SCAN+rVV10": 0.66, "RPBE": 0.41, "PBEsol": 0.71}], "agreement": {"margin": 0.05, "all methods": {"on_each_member's_sign": {"agree": 4, "disagree": 0}, "on_each_pair's_order": {"agree": 6, "disagree": 0}}, "RPBE against r²SCAN+rVV10": {"on_each_member's_sign": {"agree": 4, "disagree": 0}, "on_each_pair's_order": {"agree": 6, "disagree": 0}, "mean_difference": -0.353, "mean_absolute_difference_as_percent_of_the_mean_size": 37.3, "mean_absolute_difference_in_changes_between_members_as_percent_of_their_mean_size": 17.6}, "PBEsol against r²SCAN+rVV10": {"on_each_member's_sign": {"agree": 4, "disagree": 0}, "on_each_pair's_order": {"agree": 6, "disagree": 0}, "mean_difference": -0.0425, "mean_absolute_difference_as_percent_of_the_mean_size": 7.1, "mean_absolute_difference_in_changes_between_members_as_percent_of_their_mean_size": 12.8}}}]}